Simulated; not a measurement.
{"material": "One layer of WS₂ on one polar layer of CuBiP₂S₆, in both of its polarities", "series": ["One layer of a semiconductor on one of CuBiP₂S₆: the semiconductor, and with it the polar layer's strain changes", "One layer of WS₂ on one polar layer: the polar layer, and with it that layer's strain changes"], "method": "Plane-wave PAW DFT in VASP, with static nuclei and a dipole correction, for a free-standing stack. It's relaxed in r²SCAN+rVV10 at 600 eV and 6×6 k-points, and again in each of rev-vdW-DF2 and optB86b-vdW, on that method's own lattice. The cell has 2×2 of the semiconductor, on its own lattice, over 1×1 of the polar layer, which is strained to fit it. Their lattices are 0° apart. HSE06-D3(BJ) gives single points on the r²SCAN+rVV10 structures, at 450 eV and 3×3 k-points. Levels are generalised Kohn–Sham ones, on the mesh and the lines of symmetry, or for HSE06 on its mesh and at the main method's edges and valleys. Spin–orbit coupling is left out unless it's named, and starts with spin were tried in r²SCAN+rVV10. Each layer's type of structure is assumed, and it may never have been made in that form. In each polarity, every registry in which the layers share a threefold axis was roughly relaxed in rev-vdW-DF2, with the semiconductor as it is and turned by 60°, and all methods take the lowest. No lower symmetry was tried. The FFT grids are set by hand, so that compared runs share them, and VASP warns wherever one is under its accurate size.", "definitions": "The binding energy is against the layers alone on the same lattice, per area of one interface, and a spacing is between the facing planes of atoms. The potential's step is the electrostatic potential in the vacuum above less that below, and so is positive where the dipole points up. An electron's vacuum level is that much higher below than above. The polarisation is the dipole per area, which is ε₀ times the step. The moved electrons are those that cross the middle of a gap as the layers are put together. A layer's edge is its highest filled or lowest empty state that lies mostly on its atoms, and is null if under 70% of that state does, if it may be a nearly free state, if the filled and empty bands cross, or if none was among the calculated bands.", "known_errors": ["These junctions weren't checked against measurements. The polar layer's strain moves its band edges, and a real junction would have a moiré in its place.", "These methods' gaps, HSE06's included, are usually under a free layer's quasiparticle gap, so they can close the gap, and move charge across it, where a real junction wouldn't.", "That coupling would move an edge on those atoms by tenths of an eV, and usually narrow the gap."], "doubts": ["HSE06-D3(BJ)'s energy between the polarities is probably too large. In the first four junctions with Cu it was about twice r²SCAN+rVV10's, and nearly all from D3's pairwise term."], "layers_from_the_bottom": [{"layer": "CuBiP₂S₆", "structure": "of CuInP₂S₆'s type", "r²SCAN+rVV10": {"own_lattice_constant_A": 6.25, "strain_percent": 1.55, "size_of_its_own_step_V": 0.278}}, {"layer": "WS₂", "structure": "trigonal prismatic (H)", "r²SCAN+rVV10": {"own_lattice_constant_A": 3.173, "strain_percent": 0.0, "size_of_its_own_step_V": 0.0}}], "polarities": {"its dipole towards the semiconductor, which lies on its side with the Cu": {"binding_energy_meV_per_A2": {"r²SCAN+rVV10": 17.21}, "spacing_A": {"r²SCAN+rVV10": 3.28, "rev-vdW-DF2": 3.23, "optB86b-vdW": 3.23}, "potential's_step_V": {"r²SCAN+rVV10": 0.25, "rev-vdW-DF2": 0.22, "optB86b-vdW": 0.227, "HSE06-D3(BJ)": 0.275}, "electrons_moved_up_to_the_semiconductor_1e12_per_cm2": {"r²SCAN+rVV10": [1.28]}, "gap_eV": {"r²SCAN+rVV10": 1.862, "rev-vdW-DF2": 1.71, "optB86b-vdW": 1.728, "HSE06": 2.268}, "valence_and_conduction_edges_against_the_vacuum_above_eV": {"r²SCAN+rVV10": [-5.85, -3.988], "rev-vdW-DF2": [-5.909, -4.199], "optB86b-vdW": [-5.866, -4.138], "HSE06": [-6.066, -3.798]}, "their_places_in_the_common_cell's_folded_zone": {"r²SCAN+rVV10": ["Γ, with 9% and 91% on the layers from the bottom", "K, with 0% and 100% on the layers from the bottom"], "HSE06": ["Γ, with 9% and 91% on the layers from the bottom", "K, with 0% and 100% on the layers from the bottom"]}, "alignment": {"r²SCAN+rVV10": "straddling, with the valence edge on the semiconductor and the conduction edge on the semiconductor", "rev-vdW-DF2": "staggered, with the valence edge on the semiconductor and the conduction edge on the polar layer", "optB86b-vdW": "staggered, with the valence edge on the semiconductor and the conduction edge on the polar layer", "HSE06": "straddling, with the valence edge on the semiconductor and the conduction edge on the semiconductor"}, "semiconductor's_valence_and_conduction_edges_over_the_polar_layer's_eV": {"r²SCAN+rVV10": [null, null], "rev-vdW-DF2": [null, 0.145], "optB86b-vdW": [null, 0.142], "HSE06": [0.546, null]}, "semiconductor's_edges_against_the_vacuum_below_the_polar_layer_eV": {"r²SCAN+rVV10": [-6.1, -4.237], "rev-vdW-DF2": [-6.129, -4.273], "optB86b-vdW": [-6.094, -4.223], "HSE06": [-6.341, -4.073]}}, "its dipole away from the semiconductor, which lies on its side without the Cu": {"binding_energy_meV_per_A2": {"r²SCAN+rVV10": 15.85}, "spacing_A": {"r²SCAN+rVV10": 3.32, "rev-vdW-DF2": 3.25, "optB86b-vdW": 3.26}, "potential's_step_V": {"r²SCAN+rVV10": -0.309, "rev-vdW-DF2": -0.315, "optB86b-vdW": -0.308, "HSE06-D3(BJ)": -0.291}, "electrons_moved_up_to_the_semiconductor_1e12_per_cm2": {"r²SCAN+rVV10": [0.97]}, "gap_eV": {"r²SCAN+rVV10": 1.708, "rev-vdW-DF2": 1.484, "optB86b-vdW": 1.502, "HSE06": 2.135}, "valence_and_conduction_edges_against_the_vacuum_above_eV": {"r²SCAN+rVV10": [-5.875, -4.167], "rev-vdW-DF2": [-5.93, -4.446], "optB86b-vdW": [-5.887, -4.385], "HSE06": [-6.091, -3.956]}, "their_places_in_the_common_cell's_folded_zone": {"r²SCAN+rVV10": ["Γ, with 6% and 94% on the layers from the bottom", "K, with 89% and 11% on the layers from the bottom"], "HSE06": ["Γ, with 6% and 94% on the layers from the bottom", "K, with 90% and 10% on the layers from the bottom"]}, "alignment": {"r²SCAN+rVV10": "staggered, with the valence edge on the semiconductor and the conduction edge on the polar layer", "rev-vdW-DF2": "staggered, with the valence edge on the semiconductor and the conduction edge on the polar layer", "optB86b-vdW": "staggered, with the valence edge on the semiconductor and the conduction edge on the polar layer", "HSE06": "staggered, with the valence edge on the semiconductor and the conduction edge on the polar layer"}, "semiconductor's_valence_and_conduction_edges_over_the_polar_layer's_eV": {"r²SCAN+rVV10": [0.563, 0.18], "rev-vdW-DF2": [0.512, 0.392], "optB86b-vdW": [0.507, 0.389], "HSE06": [null, 0.158]}, "semiconductor's_edges_against_the_vacuum_below_the_polar_layer_eV": {"r²SCAN+rVV10": [-5.566, -3.679], "rev-vdW-DF2": [-5.615, -3.739], "optB86b-vdW": [-5.579, -3.688], "HSE06": [-5.8, -3.507]}}}, "changes_as_the_dipole_turns_towards_the_semiconductor": {"energy_meV_per_A2": {"r²SCAN+rVV10": -1.36, "rev-vdW-DF2": -1.1, "optB86b-vdW": -1.13, "HSE06-D3(BJ)": -3.46}, "methods_agree_on_the_lower_polarity": "yes", "potential's_step_V": {"r²SCAN+rVV10": 0.558, "rev-vdW-DF2": 0.535, "optB86b-vdW": 0.535, "HSE06-D3(BJ)": 0.565}, "mean_electrostatic_potential_at_the_semiconductor's_atoms_over_the_polar_layer's_V": {"r²SCAN+rVV10": 0.282, "rev-vdW-DF2": 0.272, "optB86b-vdW": 0.272, "HSE06": 0.287}, "semiconductor's_conduction_edge_over_the_polar_layer's_eV": {"rev-vdW-DF2": -0.246, "optB86b-vdW": -0.247, "methods_agree_on_the_sign": "yes"}}, "r²SCAN+rVV10_structure_with_the_dipole_towards_the_semiconductor": {"cell_A": [[5.4963, -3.1733, 0.0], [5.4963, 3.1733, 0.0], [0.0, 0.0, 24.0]], "fractional_positions": {"Cu": "0.0000 0.0000 0.4248", "Bi": "0.3333 0.3333 0.3559", "P": "0.6667 0.6667 0.4114; 0.6667 0.6667 0.3179", "S": "0.6620 0.9772 0.4379; 0.3456 0.9560 0.2950; 0.3608 0.6620 0.4379; 0.6984 0.3456 0.2950; 0.9772 0.3608 0.4379; 0.9560 0.6984 0.2950; 0.1680 0.1653 0.5746; 0.1672 0.1661 0.7050; 0.1653 0.6667 0.5746; 0.1661 0.6666 0.7050; 0.6667 0.1680 0.5746; 0.6666 0.1672 0.7050; 0.6667 0.6667 0.5745; 0.6667 0.6667 0.7049", "W": "0.0000 0.0000 0.6398; 0.9999 0.4994 0.6397; 0.5007 0.9999 0.6397; 0.4994 0.5007 0.6397"}}, "run_times": ["r²SCAN+rVV10 relaxation in VASP, 2 runs (3 atoms): 62 to 94 s each on 8 vCPUs (AMD EPYC).", "r²SCAN+rVV10 relaxation in VASP, 3 runs (10 atoms): 746 to 1,774 s each on 16 vCPUs (AMD EPYC).", "rev-vdW-DF2 relaxation in VASP (3 atoms): 80 s on 8 vCPUs (AMD EPYC).", "rev-vdW-DF2 relaxation in VASP, 2 runs (10 atoms): 736 to 863 s each on 16 vCPUs (AMD EPYC).", "rev-vdW-DF2 relaxation in VASP, 14 runs (22 atoms): 331 to 1,153 s each on 32 vCPUs (AMD EPYC, Intel Xeon).", "r²SCAN+rVV10 relaxation in VASP, 2 runs (22 atoms): 520 to 897 s each on 32 vCPUs (AMD EPYC).", "r²SCAN+rVV10 single point and bands in VASP, 2 runs (22 atoms): 1,012 to 1,126 s each on 32 vCPUs (AMD EPYC).", "r²SCAN+rVV10 single points in VASP (12 atoms): 539 s on 16 vCPUs (AMD EPYC).", "rev-vdW-DF2 single point and bands in VASP, 2 runs (22 atoms): 863 to 901 s each on 32 vCPUs (AMD EPYC, Intel Xeon).", "rev-vdW-DF2 single point and bands with spin–orbit coupling in VASP, 2 runs (22 atoms): 2,875 to 3,254 s each on 32 vCPUs (AMD EPYC, Intel Xeon).", "rev-vdW-DF2 single points in VASP (12 atoms): 494 s on 8 vCPUs (AMD EPYC).", "optB86b-vdW relaxation in VASP (3 atoms): 81 s on 8 vCPUs (AMD EPYC).", "optB86b-vdW relaxation in VASP, 2 runs (10 atoms): 605 to 711 s each on 16 vCPUs (AMD EPYC, Intel Xeon).", "optB86b-vdW relaxation in VASP, 2 runs (22 atoms): 517 to 1,210 s each on 32 vCPUs (AMD EPYC).", "optB86b-vdW single point and bands in VASP, 2 runs (22 atoms): 1,267 to 1,306 s each on 32 vCPUs (AMD EPYC, Intel Xeon).", "optB86b-vdW single points in VASP (12 atoms): 546 s on 8 vCPUs (AMD EPYC).", "r²SCAN+rVV10 single points with spin in VASP, 2 runs (22 atoms): 2,188 to 2,204 s each on 32 vCPUs (AMD EPYC).", "r²SCAN+rVV10 single points of the layers, together and alone, in VASP, 2 runs (22 atoms): 629 to 691 s each on 32 vCPUs (AMD EPYC).", "HSE06-D3(BJ) single point in VASP, 2 runs (22 atoms): 1,287 to 1,317 s each on 32 vCPUs (AMD EPYC)."]}